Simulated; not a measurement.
{"formula": "Sr2Ni4Ga3", "space_group": "Cmce", "property": "plasma frequency and Fermi velocity", "method": {"name": "r²SCAN", "program": "The DFT code and BoltzTraP2 26.3.1", "known_error": "In our tests on 28 metals, its plasma frequencies missed the measured ones by 13% in the median and were mostly too high, most of all in the magnets Fe and FeSn, at 1.7 and 2.6 times the measured."}, "notes": ["BoltzTraP2 interpolated the bands from 2090 irreducible k-points. The sums over the Fermi surface are at 300 K, without spin–orbit coupling. The plasma frequency is Drude's, unscreened. All electrons are taken to have one mean free path λ, which isn't calculated. Correlations that make electrons heavier are left out."], "values": {"plasma_frequency_eV": 3.19, "rms_fermi_velocity_1e5_m_per_s": 3.62, "resistivity_times_mean_free_path_1e-16_ohm_m2": 18.7, "lowest_plasma_frequency_eV": 3.04, "highest_plasma_frequency_eV": 3.39, "resistivity_times_mean_free_path_along_best_axis_1e-16_ohm_m2": 16.6, "resistivity_times_mean_free_path_along_worst_axis_1e-16_ohm_m2": 20.9}, "structure": {"cell": {"a": 5.566, "b": 15.372, "c": 7.104}, "sites": [["Sr", "8f", 0, 0.1044, 0.4118], ["Ni", "8e", 0.25, 0.4263, 0.25], ["Ni", "8f", 0, 0.1763, -0.0016], ["Ga", "4a", 0, 0, 0], ["Ga", "8e", 0.25, 0.2681, 0.25]], "relaxed_in": "r²SCAN", "starting_structure": "a guess, made by putting other elements into a known structure and scaling its cell"}, "ground_state": {"method": "r²SCAN", "program": "dft", "energy_above_hull_meV_per_atom": 156, "magnetic_order": "none"}, "notes_on_the_results": {"notes": ["The plasma frequency is 3.39 eV along c, 3.14 along a and 3.04 along b, with a root mean square of 3.19. On their own k-mesh, these sums have 0.50 states per eV and atom at the Fermi level.", "The resistivity times λ is 16.6 × 10⁻¹⁶ Ω m² along c, 19.2 along a and 20.9 along b, with a harmonic mean of 18.7."]}, "run_times": {"this_property": ["r²SCAN single point with band energies, 12 runs (18 atoms, 160 k-points): from 20 s (bands at 420 k-points) to 1.7 min (bands at 320 k-points) on 16 vCPUs, summing to 12 min.", "BoltzTraP2, band interpolation and Boltzmann transport, 5 runs (18 atoms): from 2 s (7 bands, 51 irreducible k-points) to 22 s (8 bands, 2,090 irreducible k-points) on 4 vCPUs (AMD EPYC), summing to 34 s.", "Together these used 3.2 vCPU-hours."]}}